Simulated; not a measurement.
{"property": "ideal tensile strength", "host": "Cu", "host_structure": "fcc", "load": "tension along [1 1 0]", "guest": "Bi on 1 of 16 Cu sites", "cell": "Cu15Bi", "series": ["The ideal strength of fcc Cu in tension along [1 1 0], with a guest on 1 of 16 Cu sites", "The ideal strength of fcc Cu in tension along [1 1 0], by its share of Bi on Cu sites"], "definition": "The crystal is stretched along [1 1 0], which is z, with its atoms and the other five stresses relaxed. The x axis is along [0 0 1]. The guests form an ordered, neutral superlattice, whether or not so much would dissolve. Its planes of guests can set the peak, so a random solution's strength may be quite different. The ideal strength is the first peak of the true stress against the engineering strain, along a path that keeps the cell's periodicity and the symmetry that the load leaves. It is an upper bound for a crystal with no defects, and real ones usually fail far below it.", "method": "r²SCAN, PBEsol and RPBE each relaxed the crystal and followed its own path, in VASP 6.6.1 (a patched build), in a cell of 16 atoms with 729 k-points and Methfessel–Paxton smearing of 0.5 eV. All values are from plane waves to 600 eV and the PAW datasets Cu_GW and Bi_d_GW. Stresses were corrected for the basis's Pulay stress. An optimiser of ours relaxed whatever the load's symmetry leaves free, until what was left should change the stress by about 1% or 0.02 GPa, though a point, even the peak, can be some 6% high where the crystal is about to give way. The highest point was then nudged, within that symmetry, and relaxed again more tightly. A fall of under 2% or 0.12 GPa isn't counted as a peak. The peak is the highest calculated point, so its strain can be off by half a step, and its stress can be about 2% low. The runs had no spin. With no load, the cell was also relaxed from a shake, which found nothing over 0.015 eV lower. The pure host's path, on its own usual k-mesh, was tested near its highest stress, and further back if it was unstable there. The test took the phonons by finite displacements (Phonopy), at the 32 wavevectors of a supercell of 32 atoms with 288 k-points, and long waves in every direction from the elastic constants under that stress. It misses instabilities at other wavevectors, and any that has healed by that strain. Wavevectors are in the conventional cell's reciprocal vectors. There is no spin–orbit coupling, zero-point motion or temperature.", "known_errors": "Values of this sort haven't been checked against measurements. In a sample of cases, a finer k-mesh with less smearing moved most peaks by under 1%, but several metals' by up to 7%. Where a curve pauses, the mesh can also decide whether that pause counts as the first peak, and so change the value severalfold. Single points in a second code, our DFT code, on the same structures gave most peak stresses within 2%, and all over 1 GPa within 6%. A metal's first slope is less certain than its peak. In tests of a metal with a guest, the finer mesh moved changes from the pure host of under 20% by up to 2 percentage points, so a smaller change means little.", "peak_stress_GPa": {"r2SCAN": 3.54, "PBEsol": 3.64, "RPBE": 2.93}, "agreement": "The methods span 0.71 GPa, or 21% of their mean size.", "strain_at_the_peak_percent": {"r2SCAN": 6.9, "PBEsol": 6.8, "RPBE": 7.5}, "how_the_path_ends": {"r2SCAN, PBEsol and RPBE": "The stress passes through a smooth peak."}, "earlier_instability": "Whether a distortion that the path forbids sets in earlier wasn't tested. In r²SCAN, in the pure host, no tested phonon or long wave is clearly unstable at a strain of 6.2%, where the stress is 98% of its highest.", "pure_host_peak_stress_on_the_same_k_points_GPa": {"r2SCAN": 5.43, "PBEsol": 5.67, "RPBE": 4.43}, "change_from_the_pure_host_percent": {"r2SCAN": -34.9, "PBEsol": -35.9, "RPBE": -33.9}, "agreement_on_the_change": "The methods agree on the sign. They span 2 percentage points, or 6% of their mean size.", "unstrained_crystal": {"space_group": "Im-3m (229)", "conventional_cell_to_which_the_indices_refer_as_a_mean_over_the_supercell": {"r2SCAN": {"a_ang": 3.678}, "PBEsol": {"a_ang": 3.663}, "RPBE": {"a_ang": 3.778}}, "volume_that_the_guest_adds_good_to_about_1_r2SCAN_ang3": 16.4, "structure_r2SCAN": {"cell_ang": [[3.678, 0.0, 5.201], [3.678, -5.201, 0.0], [3.678, 5.201, 0.0]], "atoms_ang": ["Cu 1.916 1.355 1.355", "Cu 3.678 2.600 2.600", "Cu 5.439 3.846 3.846", "Cu 1.916 -1.355 1.355", "Cu 3.678 0.000 2.491", "Cu 5.593 1.355 3.846", "Cu 3.678 2.491 0.000", "Cu 3.678 -2.600 2.600", "Cu 5.593 -1.355 3.846", "Cu 3.678 0.000 0.000", "Cu 5.439 1.355 1.355", "Cu 5.439 -3.846 3.846", "Cu 3.678 -2.491 0.000", "Cu 5.439 -1.355 1.355", "Cu 7.355 0.000 2.709", "Bi 0.000 0.000 0.000"]}}, "path_r2SCAN": {"columns": ["strain_percent", "stress_GPa", "energy_meV_per_atom", "volume_change_percent", "strain_along_x_percent", "strain_along_y_percent", "the_Cu–Cu_bond_that_stretches_most_ang"], "rows": ["0.0 | -0.01 | 0.0 | 0.0 | 0.0 | 0.0 | 2.491", "1.0 | 1.03 | 0.4 | 0.2 | -0.9 | 0.1 | 2.523", "2.5 | 2.22 | 2.3 | 0.6 | -2.2 | 0.4 | 2.57", "5.0 | 3.27 | 7.6 | 0.9 | -4.7 | 0.8 | 2.659", "6.2 | 3.51 | 10.8 | 1.1 | -5.9 | 1.1 | 2.705", "6.9 | 3.54 | 12.4 | 1.1 | -6.6 | 1.3 | 2.729", "7.5 | 3.52 | 13.9 | 1.1 | -7.3 | 1.5 | 2.753", "8.1 | 3.44 | 15.5 | 1.1 | -8.0 | 1.7 | 2.778", "8.8 | 3.26 | 17.1 | 1.1 | -8.8 | 2.0 | 2.801", "10.0 | 2.55 | 19.7 | 0.9 | -10.9 | 3.0 | 2.85"]}, "path_PBEsol_strain_percent_and_stress_GPa": "0.0 0.04; 1.0 1.03; 2.5 2.31; 5.0 3.4; 6.2 3.58; 6.8 3.64; 7.5 3.6; 10.0 2.72", "path_RPBE_strain_percent_and_stress_GPa": "0.0 0.03; 1.0 0.82; 2.5 1.79; 5.0 2.72; 6.2 2.9; 7.5 2.93; 8.1 2.9; 8.8 2.76; 10.0 2.32", "at_the_highest_stress_r2SCAN": {"space_group": "Fmmm (69)", "stresses_xx_yy_zz_yz_xz_xy_GPa_tension_positive": [0.0, 0.0, 3.54, 0.0, 0.0, 0.0], "bonds_in_the_cell_with_their_lengths_unstrained_and_here_ang": ["2 Cu–Cu: 2.49 to 2.73", "4 Cu–Cu: 2.71 to 2.95", "4 Cu–Cu: 2.60 to 2.78", "2 Cu–Bi: 2.71 to 2.83", "4 Cu–Cu: 2.50 to 2.61", "2 Cu–Cu: 2.49 to 2.54", "4 Cu–Cu: 2.50 to 2.54", "8 more sets", "8 Cu–Cu: 2.60 to 2.56", "8 Cu–Cu: 2.49 to 2.44", "8 Cu–Cu: 2.71 to 2.64"], "structure": {"cell_ang": [[3.435, 0.0, 5.559], [3.435, -5.268, 0.0], [3.435, 5.268, 0.0]], "atoms_ang": ["Cu 1.804 1.369 1.476", "Cu 3.435 2.634 2.779", "Cu 5.065 3.899 4.082", "Cu 1.804 -1.369 1.476", "Cu 3.435 0.000 2.729", "Cu 5.239 1.369 4.082", "Cu 3.435 2.545 0.000", "Cu 3.435 -2.634 2.779", "Cu 5.239 -1.369 4.082", "Cu 3.435 0.000 0.000", "Cu 5.065 1.369 1.476", "Cu 5.065 -3.899 4.082", "Cu 3.435 -2.545 0.000", "Cu 5.065 -1.369 1.476", "Cu 6.869 0.000 2.829", "Bi 0.000 0.000 0.000"]}}, "run_times": ["r²SCAN relaxation of the crystal, in VASP, 2 runs (1 atoms): 19 to 227 s each on 16 vCPUs (AMD EPYC).", "r²SCAN relaxations of the crystal with its guest, in VASP (16 atoms): 1,451 s on 32 vCPUs (AMD EPYC).", "r²SCAN relaxations along the path, in VASP, 6 runs (16 atoms): 1,221 to 2,257 s each on 32 vCPUs (AMD EPYC).", "r²SCAN relaxations along the path, in VASP, 3 runs (1 atoms): 494 to 1,448 s each on 16 vCPUs (AMD EPYC).", "r²SCAN phonons and stiffness of the unstrained crystal, in VASP (32 atoms): 7,975 s on 32 vCPUs (AMD EPYC).", "r²SCAN phonons and stiffness of the strained crystal, in VASP (32 atoms): 3,327 s on 32 vCPUs (AMD EPYC).", "PBEsol relaxation of the crystal, in VASP (16 atoms): 302 s on 32 vCPUs (Intel Xeon).", "PBEsol relaxations along the path, in VASP, 3 runs (16 atoms): 1,246 to 2,049 s each on 32 vCPUs (AMD EPYC, Intel Xeon).", "PBEsol relaxation of the crystal, in VASP (1 atoms): 31 s on 16 vCPUs (AMD EPYC).", "PBEsol relaxations along the path, in VASP (1 atoms): 369 s on 16 vCPUs (AMD EPYC).", "RPBE relaxation of the crystal, in VASP (16 atoms): 286 s on 32 vCPUs (AMD EPYC).", "RPBE relaxations along the path, in VASP, 4 runs (16 atoms): 1,281 to 2,156 s each on 32 vCPUs (AMD EPYC, Intel Xeon).", "RPBE relaxation of the crystal, in VASP (1 atoms): 19 s on 16 vCPUs (AMD EPYC).", "RPBE relaxations along the path, in VASP (1 atoms): 271 s on 16 vCPUs (AMD EPYC)."]}